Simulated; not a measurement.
{"series": "Pairs of C on a site of O with a defect on a site of Hf in polar Hf0.5Zr0.5O2 with its cations ordered, at the charge -2", "what_changes": "the partner", "about": "These values are gathered from the members' own records, and the series may have further members that aren't given here. A pair of members is compared in the methods that have both. The methods disagree on it if two put it in opposite orders, each by more than any stated margin, and it's otherwise too close to tell if one is within that margin. Signs are counted likewise. A percentage is null where the mean size is within the margin. Agreement between methods doesn't show that they're right.", "quantities": [{"quantity": "the relaxation volume with the Fermi level tied to the valence band's edge, in Å³", "methods_and_checks": ["Plane-wave PAW DFT, from supercells' stresses, with each method on its own lattice. Against measurements, and as a share of their mean size, HSE06 missed the volumes of 12 dopants in Si, Ge, GaAs and diamond by 20% on average, the pressure shifts of 16 levels in Si, Ge, GaAs and InP by 19%, and the traceless dipoles of 6 defects in Si and diamond by 26%, with every clear sign right. Most of those levels' shifts are largely the band's own. No other host was checked, and so no oxide or nitride."], "members": [{"member": "Mg on a site of Hf", "HSE06": 7.2, "DD-r²SCAN": 7.1, "r²SCAN": 7.4}, {"member": "Si on a site of Hf", "HSE06": 9.0, "DD-r²SCAN": 9.2, "r²SCAN": 9.3}, {"member": "Sr on a site of Hf", "HSE06": 18.1, "DD-r²SCAN": 18.3, "r²SCAN": 18.4}, {"member": "Ti on a site of Hf", "HSE06": 4.2, "DD-r²SCAN": 4.3, "r²SCAN": 4.3}, {"member": "W on a site of Hf", "HSE06": 7.1, "DD-r²SCAN": 7.6, "r²SCAN": 7.5}, {"member": "Y on a site of Hf", "note": "In the search this pair lay above its separated parts at every Fermi level, so it isn't bound, and would last only while they can't move.", "HSE06": 13.5, "DD-r²SCAN": 13.9, "r²SCAN": 13.9}], "agreement": {"margin": 0.7, "all methods": {"on_each_member's_sign": {"agree": 6, "disagree": 0}, "on_each_pair's_order": {"agree": 14, "disagree": 0, "too_close_to_tell": 1}}, "DD-r²SCAN against HSE06": {"on_each_member's_sign": {"agree": 6, "disagree": 0}, "on_each_pair's_order": {"agree": 14, "disagree": 0, "too_close_to_tell": 1}, "mean_difference": 0.217, "mean_absolute_difference_as_percent_of_the_mean_size": 2.5, "mean_absolute_difference_in_changes_between_members_as_percent_of_their_mean_size": 4.3}, "r²SCAN against HSE06": {"on_each_member's_sign": {"agree": 6, "disagree": 0}, "on_each_pair's_order": {"agree": 14, "disagree": 0, "too_close_to_tell": 1}, "mean_difference": 0.283, "mean_absolute_difference_as_percent_of_the_mean_size": 2.9, "mean_absolute_difference_in_changes_between_members_as_percent_of_their_mean_size": 2.3}}}]}